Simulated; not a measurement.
{"formula": "Eu3UO6", "space_group": "R-3", "property": "a calculation that gave no result", "of": {"calculation": "a calculation of field gradients", "settings": {"element": "O", "spin_orbit": false}}, "method": {"name": "a calculation of field gradients, for the crystal as relaxed in r²SCAN", "program": "dft"}, "notes": ["The remaining notes are on the crystal's structure and ground state.", "r²SCAN can make the volume of a compound of divalent Eu 5% too small.", "A partly filled 5f shell has several states in r²SCAN, and a calculation can end in one that is up to 0.1 eV per atom above the lowest, with another gap and another ranking of the magnetic orders.", "The ground state's moments on uranium are the spins alone, without the orbital moments that spin–orbit coupling brings. The real moments on uranium, and their order, may be quite different, or they may vanish.", "r²SCAN can give a metal moments that are too large, or that the real one lacks, and can choose the wrong order."], "caution": "The crystal's structure or ground state is in some doubt; see the notes after the results.", "structure": {"cell": {"a": 9.955, "c": 11.733}, "sites": [["Eu", "18f", 0.0375, 0.2663, 0.2113], ["U", "3a", 0, 0, 0], ["U", "3b", 0, 0, 0.5], ["O", "18f", 0.0259, 0.1803, 0.8839], ["O", "18f", 0.0291, 0.2013, 0.4066]], "relaxed_in": "r²SCAN", "starting_structure": "a guess, made by putting other elements into another crystal's structure, and relaxing or resizing it with learned potentials"}, "ground_state": {"method": "r²SCAN", "program": "dft", "energy_above_hull_meV_per_atom": 0, "magnetic_order": "ferrimagnetic", "kind_of_order_is_decided_in_this_method": false}, "notes_on_the_results": {"notes": ["The electrons settled in another state when they were calculated again.", "The remaining notes are on the crystal's structure and ground state.", "Learned potentials relaxed some other structures of this formula and put them higher, and DFT didn't calculate them, so one may still be lower.", "The magnetic order is undecided, since the lowest states are too close to rank with confidence.", "r²SCAN puts europium's filled 4f states too high, which often closes a gap, and then makes its magnetic order unreliable. In that functional the crystal's electrons nearly fill whole bands, so the real one may well be a semiconductor. r²SCAN puts the filled 5f levels of uranium too high and the empty ones too low, which can close a gap, and then makes its magnetic order unreliable. Such salts are usually insulators, so the real crystal may well have a gap."]}, "run_times": {"this_calculation": ["r²SCAN single point with electric field gradients, 5 runs (20 atoms, spin-polarised): from 2.2 min (250 k-points) to 9.0 min (648 k-points) on 16 vCPUs, summing to 28 min."]}}